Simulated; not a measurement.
{"material": "F-43m ZnS(110) on Pmc2₁ AlGaN₂(100) [wurtzite (11-20)]", "family": "junctions of semiconductors and insulators", "design": {"substrate": "AlGaN2", "film": "ZnS", "fit": 1}, "method": "One abrupt interface between two stoichiometric slabs in vacuum, at 0 K, with the film strained to the substrate. Indices are on the axes of each space group's standard setting. Each crystal was relaxed beforehand in r²SCAN+rVV10 in VASP. The learned potential PET-MAD ranked its faces and endings, and with D3 chose the arrangement, and but for magnetic metals and some other magnets set the film's thinning and inner displacements and each slab's far face, which DFT holds as they are. r²SCAN+rVV10 in our DFT code (PAW, 480 eV, dipole correction) relaxed up to 6 Å on each side of the interface, and the same atoms of each slab alone, for up to three pairs of endings. The values are those of the pair with the highest work of separation less the cost of its two cuts, which is the potential's less what the bare slabs gain in DFT. Band edges are those of the unstrained bulk crystals in HSE06, plus any spin–orbit shift from r²SCAN in VASP, lined up by the atoms' potentials in each slab's middle, and followed to the interface along any field there.", "check_against_measurements": {"summary": "The valence offsets were compared with published measurements on 103 pairs, whatever face was measured, and the conduction offsets on 40, many of them derived from measured gaps. They were 0.91 and 0.93 eV off (root mean square). Half of the valence offsets were within 0.38 eV, but 19 missed by over 1 eV, and the worst by 3.9 eV. Sorted afterwards, those with a face that is said to be made neutral by a partly filled plane, or with a warning of a field, did no better than predicting no change, and those with a gap of over 6 eV were about 1.2 eV off. The work and the dipole are unchecked. About a fifth of the library was added after this comparison: most of its magnets, ordered alloys and semimetals, every crystal of over 24 atoms, and those with Pr, Nd or a noble gas.", "properties": {"valence offset": {"bar": "missed, with a mean error in a change of 0.92 eV, against a bar of 0.35 and 1.76 for predicting no change", "least_change_taken_as_resolved": "0.95 eV"}, "conduction offset": {"bar": "missed, with a mean error in a change of 0.70 eV, against a bar of 0.35 and 1.42 for predicting no change", "least_change_taken_as_resolved": "0.95 eV"}}}, "known_limit": "Our DFT code often warns that a k-mesh, which is shifted off Γ, lacks the crystal's symmetry. For 107 bulk crystals with that warning, the HSE06 gaps were within 0.1 eV of VASP's. Its effect on the slabs is untested.", "warnings": ["Under this face, AlGaN₂'s ordered cell has planes with unlike shares of Ga and Al, where a random alloy's are alike. So its bare levels and the values belong to this ordering and ending, and needn't be the alloy's.", "AlGaN₂ is a small ordered cell, which stands for a crystal whose mixed atoms are usually disordered. Its gap and band edges may differ from a random one's by a few tenths of an eV.", "Nothing tests how far the two crystals would react in time, or whether this interface could be grown. Other faces, endings or oxygen contents can give very different values."], "caution": "Some of these results are doubtful; see the notes after them.", "substrate": {"formula": "AlGaN2", "space_group": "Pmc2_1", "lattice_lengths_A": [3.141, 5.435, 5.088], "face": "(100)", "cells_in_the_ending": 1, "outer_planes_before_relaxing": "Ga₂N₂, Al₂N₂ at 1.6 Å", "on_the_relaxed_bare_face": "each element's outermost atom lies at a depth of 0.0 Å for N, 0.2 Å for Ga and 1.5 Å for Al", "hse06_gap_eV": 4.39, "r2scan_rvv10_gap_without_spin_orbit_coupling_eV": 3.55, "spin_orbit_coupling_included": true, "bare_ionisation_energy_eV": 6.97, "bare_electron_affinity_eV": 2.58}, "film": {"formula": "ZnS", "space_group": "F-43m", "lattice_lengths_A": [5.37, 5.37, 5.37], "face": "(110)", "cells_in_the_ending": 1, "outer_planes_before_relaxing": "ZnS, ZnS at 1.9 Å", "on_the_relaxed_bare_face": "each element's outermost atom lies at a depth of 0.0 Å for S and 0.6 Å for Zn", "note": "The lattice lengths are the unstrained crystal's, and the bare levels the strained film's.", "hse06_gap_eV": 3.4, "r2scan_rvv10_gap_without_spin_orbit_coupling_eV": 2.7, "spin_orbit_coupling_included": true, "bare_ionisation_energy_eV": 6.79, "bare_electron_affinity_eV": 3.38}, "fit": "4 cells of ZnS(110) on 3 of AlGaN₂(100), with [001] along [010], in 83.0 Å² and 224 atoms; the film is strained by +1.2% and +0.5% in the plane and −0.6% along its normal", "values": {"valence_offset_eV": 0.58, "conduction_offset_eV": -0.41, "work_of_separation_J_per_m2": 0.93, "shortest_distance_across_A": 1.96, "interface_dipole_eV": 0.39, "alignment": "straddling (type I), with the lower conduction edge in ZnS and the higher valence edge in ZnS"}, "standard_errors": {"work_of_separation_J_per_m2": 0.01, "valence_offset_eV": 0.25, "conduction_offset_eV": 0.25, "interface_dipole_eV": 0.1, "shortest_distance_across_A": 0.02}, "definitions": {"valence_offset_eV": "The film's valence edge less the substrate's.", "conduction_offset_eV": "The film's conduction edge less the substrate's.", "work_of_separation_J_per_m2": "The energy to part the interface into two relaxed slabs, with the film still strained.", "shortest_distance_across_A": "The shortest distance between an atom of the substrate and one of the film.", "interface_dipole_eV": "How far joining raises the film's levels against the substrate's, from where a common vacuum level puts them.", "standard_errors": "Rough allowances for tied endings, a field in a slab, charge in r²SCAN's bands or a semimetal's gap on the k-mesh. They aren't statistical, and leave out the method's own error."}, "search": ["the learned potential PET-MAD, with D3's dispersion, relaxed 32 placings of 2 pairs of endings, and has a work of separation of 0.95 J/m² for this one", "AlGaN₂ ends, before relaxing and in one cell of its face, in Ga₂N₂, Al₂N₂ at 1.6 Å", "ZnS ends, before relaxing and in one cell of its face, in ZnS, ZnS at 1.9 Å", "AlGaN₂'s indices are on its ordered cell's axes, and its (100) is the (11-20) face of its parent wurtzite"], "other_endings": ["in the same DFT with AlGaN₂ ending in Al₂N₂, Ga₂N₂ at 1.6 Å, which ranks 0.02 J/m² behind: valence offset +0.08 eV, conduction offset −0.90 eV, dipole +0.18 eV and work of separation 0.92 J/m², with a bare ionisation energy of 6.69 eV for AlGaN₂ and Zn–N nearest across (its joined cell's furthest atom, of Zn, moved 0.94 Å)", "another pair of endings ties with the first, in this ranking or in the potential's alone, so its values could have come first"], "bonding": "shortest distance across 1.96 Å (Zn–N, the film's atom first); contacts within 1.17 times their covalent radii and 0.7 Å of both atoms' shortest: Zn–N 4.8 per nm² at 1.96–2.08 Å, S–Ga 4.8 per nm² at 2.38–2.49 Å, Zn–Ga 1.2 per nm² at 2.64 Å", "structure": {"cell_A": [[0.0, 5.435, 0.0], [-15.263, 0.0, 0.0], [0.0, 0.0, 50.4]], "symbols": "Al Al N N Ga Ga N N Al Al N N Ga Ga N N Al Al N N Ga Ga N N Al Al N N Ga Ga N N Al Al N N Ga Ga N N Al Al N N Ga Ga N N Al Al N N Ga Ga N N Al Al N N Ga Ga N N Al Al N N Ga Ga N N Al Al N N Ga Ga N N Al Al N N Ga Ga N N Al Al N N Ga Ga N N Al Al N N Ga Ga N N Al Al N N Ga Ga N N Al Al N N Ga Ga N N Al Al N N Ga Ga N N Al Al N N Ga Ga N N Al Al N N Ga Ga N N Zn S Zn S Zn S Zn S Zn S Zn S Zn S Zn S Zn S Zn S Zn S Zn S Zn S Zn S Zn S Zn S Zn S Zn S Zn S Zn S Zn S Zn S Zn S Zn S Zn S Zn S Zn S Zn S Zn S Zn S Zn S Zn S Zn S Zn S Zn S Zn S Zn S Zn S Zn S Zn S", "substrate_atoms": 144, "positions_from_the_learned_potential_A": [[-7.73, 3.44, 7.34], [-5.18, 1.99, 7.33], [-9.49, 3.59, 7.12], [-6.94, 1.84, 7.12], [-5.08, 4.53, 8.64], [-7.62, 0.9, 8.64], [-7.04, 4.5, 8.69], [-9.58, 0.94, 8.69], [-7.63, 3.61, 10.28], [-5.09, 1.82, 10.28], [-9.53, 3.59, 10.26], [-6.98, 1.84, 10.26], [-5.08, 4.52, 11.83], [-7.63, 0.91, 11.83], [-7.04, 4.49, 11.83], [-9.59, 0.94, 11.83], [-7.63, 3.62, 13.4], [-5.09, 1.82, 13.4], [-9.52, 3.58, 13.4], [-6.98, 1.85, 13.4], [-5.09, 4.52, 14.97], [-7.63, 0.92, 14.97], [-7.05, 4.49, 14.97], [-9.6, 0.94, 14.97], [-7.63, 3.62, 16.54], [-5.09, 1.82, 16.54], [-9.52, 3.58, 16.54], [-6.98, 1.85, 16.54], [-5.09, 4.52, 18.11], [-7.63, 0.92, 18.11], [-7.05, 4.49, 18.11], [-9.6, 0.94, 18.11], [-7.64, 3.62, 19.67], [-5.09, 1.81, 19.69], [-9.52, 3.58, 19.69], [-6.98, 1.85, 19.69], [-5.09, 4.51, 21.26], [-7.63, 0.91, 21.23], [-7.05, 4.49, 21.24], [-9.59, 0.94, 21.28], [-7.64, 3.62, 22.8], [-5.06, 1.79, 22.92], [-9.51, 3.55, 22.84], [-6.97, 1.87, 22.88], [-5.05, 4.56, 24.36], [-7.82, 0.8, 24.18], [-6.99, 4.6, 24.27], [-9.67, 0.88, 24.44], [-2.64, 3.44, 7.34], [-0.09, 1.99, 7.33], [-4.4, 3.59, 7.12], [-1.85, 1.84, 7.12], [-15.25, 4.53, 8.64], [-2.53, 0.9, 8.64], [-1.95, 4.5, 8.69], [-4.49, 0.94, 8.69], [-2.54, 3.61, 10.28], [-15.26, 1.82, 10.28], [-4.44, 3.59, 10.26], [-1.89, 1.84, 10.26], [-15.26, 4.52, 11.83], [-2.54, 0.91, 11.83], [-1.96, 4.49, 11.83], [-4.5, 0.94, 11.83], [-2.54, 3.62, 13.4], [-0.0, 1.82, 13.4], [-4.43, 3.58, 13.4], [-1.89, 1.85, 13.4], [-0.0, 4.52, 14.97], [-2.55, 0.92, 14.97], [-1.96, 4.49, 14.97], [-4.51, 0.94, 14.97], [-2.54, 3.62, 16.54], [-0.0, 1.82, 16.54], [-4.43, 3.58, 16.54], [-1.89, 1.85, 16.54], [-0.0, 4.52, 18.11], [-2.55, 0.92, 18.11], [-1.96, 4.49, 18.11], [-4.51, 0.94, 18.11], [-2.55, 3.62, 19.67], [-0.01, 1.82, 19.67], [-4.45, 3.58, 19.69], [-1.9, 1.86, 19.67], [-0.01, 4.53, 21.19], [-2.56, 0.93, 21.23], [-1.97, 4.52, 21.21], [-4.52, 0.94, 21.29], [-2.55, 3.67, 22.81], [-0.0, 1.83, 22.79], [-4.44, 3.56, 22.85], [-1.88, 1.93, 22.76], [-0.13, 4.61, 24.1], [-2.47, 0.95, 24.27], [-1.94, 4.61, 24.27], [-4.38, 0.88, 24.43], [-12.81, 3.44, 7.34], [-10.27, 1.99, 7.33], [-14.57, 3.59, 7.12], [-12.03, 1.84, 7.12], [-10.17, 4.53, 8.64], [-12.71, 0.9, 8.64], [-12.12, 4.5, 8.69], [-14.67, 0.94, 8.69], [-12.72, 3.61, 10.28], [-10.17, 1.82, 10.28], [-14.61, 3.59, 10.26], [-12.07, 1.84, 10.26], [-10.17, 4.52, 11.83], [-12.72, 0.91, 11.83], [-12.13, 4.49, 11.83], [-14.68, 0.94, 11.83], [-12.72, 3.62, 13.4], [-10.18, 1.82, 13.4], [-14.61, 3.58, 13.4], [-12.06, 1.85, 13.4], [-10.18, 4.52, 14.97], [-12.72, 0.92, 14.97], [-12.14, 4.49, 14.97], [-14.68, 0.94, 14.97], [-12.72, 3.62, 16.54], [-10.18, 1.82, 16.54], [-14.61, 3.58, 16.54], [-12.06, 1.85, 16.54], [-10.18, 4.52, 18.11], [-12.72, 0.92, 18.11], [-12.14, 4.49, 18.11], [-14.68, 0.94, 18.11], [-12.72, 3.62, 19.67], [-10.17, 1.81, 19.69], [-14.61, 3.58, 19.67], [-12.06, 1.86, 19.68], [-10.19, 4.51, 21.26], [-12.72, 0.93, 21.23], [-12.14, 4.51, 21.22], [-14.68, 0.94, 21.23], [-12.71, 3.68, 22.83], [-10.22, 1.81, 22.85], [-14.59, 3.56, 22.78], [-12.08, 1.92, 22.8], [-10.29, 4.49, 24.35], [-12.8, 0.92, 24.26], [-12.12, 4.64, 24.27], [-14.69, 0.88, 24.29], [-1.6, 4.5, 42.72], [-3.51, 0.12, 43.28], [-14.95, 1.4, 41.36], [-1.6, 2.75, 41.27], [-1.6, 4.13, 39.37], [-14.95, 0.05, 39.42], [-3.51, 1.4, 37.51], [-1.6, 2.75, 37.51], [-1.6, 4.12, 35.62], [-3.51, 0.03, 35.62], [-14.95, 1.4, 33.74], [-1.6, 2.75, 33.74], [-1.6, 4.12, 31.85], [-14.95, 0.03, 31.85], [-14.95, 1.29, 29.85], [-1.55, 2.75, 29.94], [-1.68, 3.98, 27.91], [-14.95, 5.23, 27.97], [-14.95, 1.35, 26.23], [-1.77, 2.28, 26.26], [-5.42, 4.5, 42.72], [-7.32, 0.12, 43.28], [-3.5, 1.4, 41.36], [-5.41, 2.75, 41.27], [-5.41, 4.13, 39.37], [-3.5, 0.05, 39.42], [-7.32, 1.4, 37.51], [-5.41, 2.75, 37.51], [-5.41, 4.12, 35.62], [-7.32, 0.03, 35.62], [-3.51, 1.4, 33.74], [-5.41, 2.75, 33.74], [-5.41, 4.12, 31.85], [-3.51, 0.03, 31.85], [-3.43, 1.45, 30.0], [-5.41, 2.72, 30.02], [-5.48, 4.33, 28.4], [-3.51, 0.04, 28.18], [-4.03, 1.32, 26.37], [-5.21, 3.25, 26.35], [-9.23, 4.5, 42.72], [-11.14, 0.12, 43.28], [-7.32, 1.4, 41.36], [-9.23, 2.75, 41.27], [-9.23, 4.13, 39.37], [-7.32, 0.05, 39.42], [-11.14, 1.4, 37.51], [-9.23, 2.75, 37.51], [-9.23, 4.12, 35.62], [-11.14, 0.03, 35.62], [-7.32, 1.4, 33.74], [-9.23, 2.75, 33.74], [-9.23, 4.12, 31.85], [-7.32, 0.03, 31.85], [-7.33, 1.41, 29.96], [-9.24, 2.74, 30.01], [-9.21, 4.36, 28.38], [-7.33, 0.2, 27.99], [-7.36, 3.68, 25.95], [-9.49, 3.34, 26.3], [-13.05, 4.5, 42.72], [-14.95, 0.12, 43.28], [-11.14, 1.4, 41.36], [-13.04, 2.75, 41.27], [-13.04, 4.13, 39.37], [-11.14, 0.05, 39.42], [-14.95, 1.4, 37.51], [-13.05, 2.75, 37.51], [-13.04, 4.12, 35.62], [-14.95, 0.03, 35.62], [-11.14, 1.4, 33.74], [-13.05, 2.75, 33.74], [-13.04, 4.12, 31.85], [-11.14, 0.03, 31.85], [-11.21, 1.46, 29.99], [-13.09, 2.76, 29.94], [-12.94, 4.03, 27.94], [-11.13, 0.11, 28.12], [-10.63, 1.36, 26.21], [-12.85, 2.37, 26.26]], "relaxed_positions_A": [[-7.73, 3.44, 7.34], [-5.18, 1.99, 7.33], [-9.49, 3.59, 7.12], [-6.94, 1.84, 7.12], [-5.08, 4.53, 8.64], [-7.62, 0.9, 8.64], [-7.04, 4.5, 8.69], [-9.58, 0.94, 8.69], [-7.63, 3.61, 10.28], [-5.09, 1.82, 10.28], [-9.53, 3.59, 10.26], [-6.98, 1.84, 10.26], [-5.08, 4.52, 11.83], [-7.63, 0.91, 11.83], [-7.04, 4.49, 11.83], [-9.59, 0.94, 11.83], [-7.63, 3.62, 13.4], [-5.09, 1.82, 13.4], [-9.52, 3.58, 13.4], [-6.98, 1.85, 13.4], [-5.09, 4.52, 14.97], [-7.63, 0.92, 14.97], [-7.05, 4.49, 14.97], [-9.6, 0.94, 14.97], [-7.63, 3.62, 16.54], [-5.09, 1.82, 16.54], [-9.52, 3.58, 16.54], [-6.98, 1.85, 16.54], [-5.09, 4.52, 18.11], [-7.63, 0.92, 18.11], [-7.05, 4.49, 18.11], [-9.6, 0.94, 18.11], [-7.64, 3.62, 19.68], [-5.09, 1.81, 19.7], [-9.52, 3.58, 19.69], [-6.98, 1.85, 19.69], [-5.09, 4.51, 21.27], [-7.63, 0.91, 21.25], [-7.05, 4.49, 21.24], [-9.59, 0.94, 21.28], [-7.63, 3.63, 22.81], [-5.06, 1.79, 22.92], [-9.51, 3.55, 22.84], [-6.97, 1.87, 22.88], [-5.04, 4.55, 24.37], [-7.81, 0.82, 24.22], [-6.99, 4.6, 24.27], [-9.66, 0.88, 24.44], [-2.64, 3.44, 7.34], [-0.09, 1.99, 7.33], [-4.4, 3.59, 7.12], [-1.85, 1.84, 7.12], [-15.25, 4.53, 8.64], [-2.53, 0.9, 8.64], [-1.95, 4.5, 8.69], [-4.49, 0.94, 8.69], [-2.54, 3.61, 10.28], [-15.26, 1.82, 10.28], [-4.44, 3.59, 10.26], [-1.89, 1.84, 10.26], [-15.26, 4.52, 11.83], [-2.54, 0.91, 11.83], [-1.96, 4.49, 11.83], [-4.5, 0.94, 11.83], [-2.54, 3.62, 13.4], [-0.0, 1.82, 13.4], [-4.43, 3.58, 13.4], [-1.89, 1.85, 13.4], [-0.0, 4.52, 14.97], [-2.55, 0.92, 14.97], [-1.96, 4.49, 14.97], [-4.51, 0.94, 14.97], [-2.54, 3.62, 16.54], [-0.0, 1.82, 16.54], [-4.43, 3.58, 16.54], [-1.89, 1.85, 16.54], [-0.0, 4.52, 18.11], [-2.55, 0.92, 18.11], [-1.96, 4.49, 18.11], [-4.51, 0.94, 18.11], [-2.55, 3.62, 19.67], [-0.01, 1.82, 19.67], [-4.45, 3.58, 19.69], [-1.9, 1.86, 19.67], [-0.02, 4.53, 21.21], [-2.55, 0.93, 21.24], [-1.97, 4.52, 21.21], [-4.52, 0.94, 21.29], [-2.55, 3.67, 22.82], [-0.0, 1.82, 22.79], [-4.43, 3.56, 22.84], [-1.87, 1.93, 22.75], [-0.12, 4.59, 24.13], [-2.46, 0.95, 24.29], [-1.93, 4.61, 24.26], [-4.38, 0.88, 24.43], [-12.81, 3.44, 7.34], [-10.27, 1.99, 7.33], [-14.57, 3.59, 7.12], [-12.03, 1.84, 7.12], [-10.17, 4.53, 8.64], [-12.71, 0.9, 8.64], [-12.12, 4.5, 8.69], [-14.67, 0.94, 8.69], [-12.72, 3.61, 10.28], [-10.17, 1.82, 10.28], [-14.61, 3.59, 10.26], [-12.07, 1.84, 10.26], [-10.17, 4.52, 11.83], [-12.72, 0.91, 11.83], [-12.13, 4.49, 11.83], [-14.68, 0.94, 11.83], [-12.72, 3.62, 13.4], [-10.18, 1.82, 13.4], [-14.61, 3.58, 13.4], [-12.06, 1.85, 13.4], [-10.18, 4.52, 14.97], [-12.72, 0.92, 14.97], [-12.14, 4.49, 14.97], [-14.68, 0.94, 14.97], [-12.72, 3.62, 16.54], [-10.18, 1.82, 16.54], [-14.61, 3.58, 16.54], [-12.06, 1.85, 16.54], [-10.18, 4.52, 18.11], [-12.72, 0.92, 18.11], [-12.14, 4.49, 18.11], [-14.68, 0.94, 18.11], [-12.72, 3.62, 19.68], [-10.17, 1.81, 19.69], [-14.61, 3.58, 19.67], [-12.06, 1.86, 19.67], [-10.19, 4.51, 21.27], [-12.72, 0.93, 21.24], [-12.14, 4.52, 21.21], [-14.68, 0.94, 21.23], [-12.71, 3.69, 22.83], [-10.22, 1.81, 22.86], [-14.59, 3.56, 22.77], [-12.07, 1.93, 22.79], [-10.29, 4.49, 24.37], [-12.8, 0.93, 24.28], [-12.11, 4.65, 24.26], [-14.69, 0.87, 24.29], [-1.6, 4.5, 42.74], [-3.51, 0.12, 43.3], [-14.95, 1.4, 41.38], [-1.6, 2.75, 41.29], [-1.6, 4.13, 39.39], [-14.95, 0.05, 39.43], [-3.51, 1.4, 37.53], [-1.6, 2.75, 37.53], [-1.6, 4.12, 35.64], [-3.51, 0.04, 35.64], [-14.96, 1.4, 33.75], [-1.6, 2.75, 33.75], [-1.6, 4.12, 31.87], [-14.96, 0.04, 31.87], [-14.95, 1.29, 29.88], [-1.55, 2.75, 29.95], [-1.68, 3.98, 27.94], [-14.95, 5.23, 28.0], [-14.94, 1.34, 26.24], [-1.76, 2.29, 26.27], [-5.42, 4.5, 42.74], [-7.33, 0.12, 43.3], [-3.51, 1.4, 41.38], [-5.42, 2.75, 41.29], [-5.42, 4.13, 39.39], [-3.51, 0.05, 39.43], [-7.32, 1.4, 37.53], [-5.42, 2.75, 37.53], [-5.42, 4.12, 35.64], [-7.32, 0.04, 35.64], [-3.51, 1.4, 33.75], [-5.42, 2.75, 33.75], [-5.42, 4.12, 31.87], [-3.51, 0.04, 31.87], [-3.44, 1.45, 30.02], [-5.42, 2.72, 30.03], [-5.49, 4.33, 28.41], [-3.51, 0.03, 28.2], [-4.02, 1.31, 26.38], [-5.21, 3.24, 26.35], [-9.23, 4.5, 42.74], [-11.14, 0.12, 43.3], [-7.32, 1.4, 41.38], [-9.23, 2.75, 41.29], [-9.23, 4.13, 39.39], [-7.32, 0.05, 39.43], [-11.14, 1.4, 37.53], [-9.23, 2.75, 37.53], [-9.23, 4.12, 35.64], [-11.14, 0.04, 35.64], [-7.32, 1.4, 33.75], [-9.23, 2.75, 33.75], [-9.23, 4.12, 31.87], [-7.32, 0.04, 31.87], [-7.33, 1.41, 29.98], [-9.24, 2.75, 30.02], [-9.21, 4.36, 28.4], [-7.33, 0.21, 28.0], [-7.36, 3.67, 25.95], [-9.49, 3.34, 26.3], [-13.05, 4.5, 42.74], [-14.96, 0.12, 43.3], [-11.14, 1.4, 41.38], [-13.05, 2.75, 41.29], [-13.05, 4.13, 39.39], [-11.14, 0.05, 39.43], [-14.96, 1.4, 37.53], [-13.05, 2.75, 37.53], [-13.05, 4.12, 35.64], [-14.96, 0.04, 35.64], [-11.14, 1.4, 33.75], [-13.05, 2.75, 33.75], [-13.05, 4.12, 31.87], [-11.14, 0.04, 31.87], [-11.2, 1.46, 30.01], [-13.09, 2.76, 29.96], [-12.94, 4.03, 27.97], [-11.14, 0.11, 28.13], [-10.64, 1.35, 26.22], [-12.86, 2.38, 26.27]], "largest_force_eV_per_A": 0.075}, "notes_on_the_results": {"warnings": ["The joined cell has rearranged, moving an atom of Zn in ZnS by 2.3 Å, and another search could end elsewhere."]}, "run_times": ["structure search with the learned potential PET-MAD and D3 (224 atoms): 507 s on 16 vCPUs (Intel Xeon).", "r²SCAN+rVV10 potentials and edges of a bulk crystal in our DFT code, 2 runs (2 to 8 atoms): 4 to 5 s each on 16 vCPUs (AMD EPYC).", "HSE06 band edges of a bulk crystal in our DFT code, 2 runs (2 to 8 atoms): 7 to 9 s each on 16 vCPUs (AMD EPYC, Intel Xeon).", "r²SCAN+rVV10 relaxation of a slab in our DFT code, 5 runs (80 to 224 atoms): 56 to 634 s each on 16 vCPUs (AMD EPYC, Intel Xeon).", "r²SCAN+rVV10 single point of a slab in our DFT code, 5 runs (80 to 224 atoms): 47 to 302 s each on 16 vCPUs (AMD EPYC)."]}